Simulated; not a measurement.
{"material": "Fd-3m MgAl₂O₄(110) on Pnma LaLuO₃(100)", "family": "junctions of semiconductors and insulators", "design": {"substrate": "LaLuO3", "film": "MgAl2O4", "fit": 1}, "method": "One abrupt interface between two stoichiometric slabs in vacuum, at 0 K, with the film strained to the substrate. Indices are on the axes of each space group's standard setting. Each crystal was relaxed beforehand in r²SCAN+rVV10 in VASP. The learned potential PET-MAD ranked its faces and endings, and with D3 chose the arrangement, and but for magnetic metals and some other magnets set the film's thinning and inner displacements and each slab's far face, which DFT holds as they are. r²SCAN+rVV10 in our DFT code (PAW, 480 eV, dipole correction) relaxed up to 6 Å on each side of the interface, and the same atoms of each slab alone, for up to three pairs of endings. The values are those of the pair with the highest work of separation less the cost of its two cuts, which is the potential's less what the bare slabs gain in DFT. Band edges are those of the unstrained bulk crystals in HSE06, plus any spin–orbit shift from r²SCAN in VASP, lined up by the atoms' potentials in each slab's middle, and followed to the interface along any field there.", "check_against_measurements": {"summary": "The valence offsets were compared with published measurements on 103 pairs, whatever face was measured, and the conduction offsets on 40, many of them derived from measured gaps. They were 0.91 and 0.93 eV off (root mean square). Half of the valence offsets were within 0.38 eV, but 19 missed by over 1 eV, and the worst by 3.9 eV. Sorted afterwards, those with a face that is said to be made neutral by a partly filled plane, or with a warning of a field, did no better than predicting no change, and those with a gap of over 6 eV were about 1.2 eV off. The work and the dipole are unchecked. About a fifth of the library was added after this comparison: most of its magnets, ordered alloys and semimetals, every crystal of over 24 atoms, and those with Pr, Nd or a noble gas.", "properties": {"valence offset": {"bar": "missed, with a mean error in a change of 0.92 eV, against a bar of 0.35 and 1.76 for predicting no change", "least_change_taken_as_resolved": "0.95 eV"}, "conduction offset": {"bar": "missed, with a mean error in a change of 0.70 eV, against a bar of 0.35 and 1.42 for predicting no change", "least_change_taken_as_resolved": "0.95 eV"}}}, "known_limit": "Where our DFT code holds a lanthanide's 4f shell in the core, it uses pslibrary's PAW files with an added f projector. That projector was set by agreement with VASP, so a repeat in VASP isn't wholly independent. Our DFT code often warns that a k-mesh, which is shifted off Γ, lacks the crystal's symmetry. For 107 bulk crystals with that warning, the HSE06 gaps were within 0.1 eV of VASP's. Its effect on the slabs is untested.", "warnings": ["The 4f electrons of Lu are held in the core, as for a trivalent atom, by pslibrary's PAW files with an added f projector that was set by agreement with VASP.", "Nothing tests how far the two crystals would react in time, or whether this interface could be grown. Other faces, endings or oxygen contents can give very different values."], "caution": "Some of these results are doubtful; see the notes after them.", "substrate": {"formula": "LaLuO3", "space_group": "Pnma", "lattice_lengths_A": [5.956, 8.295, 5.778], "face": "(100)", "cells_in_the_ending": 1, "outer_planes_before_relaxing": "O₂, LaLu₂O at 1.0 Å, LaO at 1.5 Å, O₂ at 2.3 Å", "on_the_relaxed_bare_face": "each element's outermost atom lies at a depth of 0.0 Å for O, 0.7 Å for La and 0.9 Å for Lu", "hse06_gap_eV": 6.56, "r2scan_rvv10_gap_without_spin_orbit_coupling_eV": 5.11, "spin_orbit_coupling_included": true, "bare_ionisation_energy_eV": 6.6, "bare_electron_affinity_eV": 0.04}, "film": {"formula": "MgAl2O4", "space_group": "Fd-3m", "lattice_lengths_A": [8.062, 8.062, 8.062], "face": "(110)", "cells_in_the_ending": 1, "outer_planes_before_relaxing": "AlO, O at 0.3 Å, Mg₂Al₂O₄ at 1.6 Å, Al₂O₂ at 2.9 Å (the cut goes through a plane of Al₂O₂, and leaves it partly filled, with AlO)", "on_the_relaxed_bare_face": "each element's outermost atom lies at a depth of 0.0 Å for O, 0.3 Å for Al and 1.2 Å for Mg", "note": "The lattice lengths are the unstrained crystal's, and the bare levels the strained film's.", "hse06_gap_eV": 7.27, "r2scan_rvv10_gap_without_spin_orbit_coupling_eV": 6.22, "spin_orbit_coupling_included": false, "bare_ionisation_energy_eV": 7.98, "bare_electron_affinity_eV": 0.71}, "fit": "1 cell of MgAl₂O₄(110) on 1 of LaLuO₃(100), with [1-10] along [001], in 47.9 Å² and 168 atoms; the film is strained by +2.9% and +1.4% in the plane and −1.2% along its normal", "values": {"valence_offset_eV": -0.54, "conduction_offset_eV": 0.17, "work_of_separation_J_per_m2": 2.8, "shortest_distance_across_A": 1.79, "interface_dipole_eV": 0.85, "alignment": "straddling (type I), with the lower conduction edge in LaLuO₃ and the higher valence edge in LaLuO₃"}, "standard_errors": {}, "definitions": {"valence_offset_eV": "The film's valence edge less the substrate's.", "conduction_offset_eV": "The film's conduction edge less the substrate's.", "work_of_separation_J_per_m2": "The energy to part the interface into two relaxed slabs, with the film still strained.", "shortest_distance_across_A": "The shortest distance between an atom of the substrate and one of the film.", "interface_dipole_eV": "How far joining raises the film's levels against the substrate's, from where a common vacuum level puts them."}, "search": ["the learned potential PET-MAD, with D3's dispersion, relaxed 32 placings, and has a work of separation of 2.81 J/m² for this one", "LaLuO₃ ends, before relaxing and in one cell of its face, in O₂, LaLu₂O at 1.0 Å, LaO at 1.5 Å, O₂ at 2.3 Å", "MgAl₂O₄ ends, before relaxing and in one cell of its face, in AlO, O at 0.3 Å, Mg₂Al₂O₄ at 1.6 Å, Al₂O₂ at 2.9 Å (the cut goes through a plane of Al₂O₂, and leaves it partly filled, with AlO)"], "other_endings": [], "bonding": "shortest distance across 1.79 Å (Al–O, the film's atom first); contacts within 1.17 times their covalent radii and 0.7 Å of both atoms' shortest: Al–O 4.2 per nm² at 1.79–1.95 Å, Mg–O 2.1 per nm² at 1.99 Å, O–Lu 4.2 per nm² at 2.10–2.12 Å, O–La 4.2 per nm² at 2.50–3.18 Å", "structure": {"cell_A": [[5.778, 0.0, 0.0], [0.0, 8.295, 0.0], [0.0, 0.0, 53.76]], "symbols": "O O La O Lu Lu O La O O O O La O Lu Lu O La O O O O La O Lu Lu O La O O O O La O Lu Lu O La O O O O La O Lu Lu O La O O O O La O Lu Lu O La O O O O La O Lu Lu O La O O O Al O Mg Mg Al Al O O O O O O Al Al O O Mg Mg Al Al O O O O O O Al Al O O Mg Mg Al Al O O O O O O Al Al O O Mg Mg Al Al O O O O O O Al Al O O Mg Mg Al Al O O O O O O Al Al O O Mg Mg Al Al O O O O O O Al Al O O Mg Mg Al Al O O O O O Al O", "substrate_atoms": 70, "positions_from_the_learned_potential_A": [[3.69, 4.01, 6.79], [3.69, 0.13, 6.79], [2.97, 6.22, 7.43], [0.62, 2.07, 7.33], [5.63, 0.1, 7.68], [5.63, 4.05, 7.68], [5.24, 6.22, 7.84], [2.86, 2.08, 7.79], [1.67, 4.7, 8.82], [1.67, 7.74, 8.82], [4.71, 3.67, 9.51], [4.71, 0.48, 9.51], [0.13, 6.22, 10.28], [2.21, 2.07, 10.29], [2.87, 0.0, 10.59], [2.87, 4.14, 10.59], [3.55, 6.22, 10.84], [5.71, 2.07, 10.95], [1.13, 4.66, 11.8], [1.13, 7.78, 11.8], [4.02, 3.64, 12.43], [4.02, 0.51, 12.43], [2.81, 6.22, 13.31], [0.67, 2.07, 13.32], [0.0, 0.0, 13.6], [0.0, 4.15, 13.6], [5.1, 6.22, 13.88], [2.97, 2.07, 13.89], [1.76, 4.66, 14.78], [1.76, 7.78, 14.78], [4.65, 3.64, 15.4], [4.65, 0.51, 15.4], [0.08, 6.22, 16.29], [2.22, 2.07, 16.3], [2.89, 0.0, 16.58], [2.89, 4.15, 16.58], [3.56, 6.22, 16.86], [5.7, 2.07, 16.87], [1.13, 4.66, 17.75], [1.13, 7.78, 17.75], [4.02, 3.64, 18.38], [4.02, 0.51, 18.38], [2.81, 6.22, 19.27], [0.67, 2.07, 19.27], [0.0, 0.0, 19.56], [0.0, 4.15, 19.56], [5.1, 6.22, 19.84], [2.97, 2.07, 19.85], [1.76, 4.66, 20.73], [1.76, 7.78, 20.73], [4.64, 3.63, 21.35], [4.65, 0.49, 21.38], [0.07, 6.22, 22.21], [2.18, 2.07, 22.19], [2.89, 0.03, 22.58], [2.89, 4.12, 22.57], [3.56, 6.22, 22.86], [5.66, 2.08, 22.8], [1.13, 4.72, 23.67], [1.14, 7.71, 23.74], [4.03, 3.48, 24.31], [3.94, 0.51, 24.46], [2.68, 6.28, 25.18], [0.72, 2.04, 25.16], [0.0, 0.03, 25.47], [0.02, 4.07, 25.41], [5.11, 6.18, 25.64], [2.83, 2.16, 26.17], [1.9, 4.47, 26.53], [1.83, 8.06, 26.87], [5.1, 4.51, 46.97], [5.05, 6.13, 46.53], [5.05, 7.96, 46.6], [5.05, 3.02, 45.68], [2.14, 5.15, 45.35], [3.74, 8.29, 45.27], [0.57, 8.28, 45.25], [0.62, 6.33, 45.32], [0.75, 1.76, 45.34], [3.68, 6.31, 45.35], [3.56, 1.77, 45.35], [5.04, 8.0, 43.99], [2.16, 8.26, 44.29], [2.16, 2.0, 44.17], [5.04, 6.07, 43.9], [5.04, 4.17, 43.91], [2.15, 3.9, 43.92], [2.15, 7.14, 42.63], [5.04, 1.02, 42.56], [0.7, 3.99, 42.61], [3.6, 3.99, 42.62], [3.42, 2.09, 42.6], [3.73, 5.95, 42.58], [0.88, 2.09, 42.6], [0.57, 5.95, 42.58], [2.15, 3.9, 41.34], [5.04, 4.15, 41.34], [5.04, 6.1, 41.21], [2.15, 1.95, 41.21], [2.15, 0.01, 41.07], [5.04, 8.04, 41.07], [5.04, 2.97, 39.8], [2.15, 5.08, 39.8], [3.6, 8.17, 39.8], [0.71, 8.17, 39.8], [0.56, 6.23, 39.8], [0.86, 1.82, 39.8], [3.75, 6.23, 39.8], [3.45, 1.81, 39.8], [5.04, 8.04, 38.53], [2.15, 0.01, 38.53], [2.15, 1.95, 38.39], [5.04, 6.1, 38.39], [5.04, 4.15, 38.25], [2.15, 3.9, 38.25], [2.15, 7.11, 36.98], [5.04, 0.93, 36.98], [0.71, 4.02, 36.98], [3.6, 4.02, 36.98], [3.44, 2.09, 36.98], [3.75, 5.96, 36.98], [0.86, 2.09, 36.98], [0.56, 5.96, 36.98], [2.15, 3.9, 35.71], [5.04, 4.15, 35.71], [5.04, 6.1, 35.57], [2.15, 1.95, 35.57], [2.15, 0.01, 35.44], [5.04, 8.04, 35.44], [5.04, 2.97, 34.17], [2.15, 5.08, 34.17], [3.6, 8.17, 34.17], [0.71, 8.17, 34.17], [0.56, 6.23, 34.17], [0.86, 1.82, 34.17], [3.75, 6.23, 34.17], [3.45, 1.81, 34.17], [5.04, 8.04, 32.9], [2.15, 0.01, 32.9], [2.15, 1.95, 32.76], [5.04, 6.1, 32.76], [5.04, 4.15, 32.62], [2.15, 3.9, 32.62], [2.15, 7.13, 31.33], [5.05, 0.96, 31.38], [0.71, 4.02, 31.36], [3.59, 4.02, 31.35], [3.43, 2.09, 31.33], [3.74, 5.97, 31.38], [0.86, 2.1, 31.34], [0.57, 5.96, 31.38], [2.15, 3.9, 30.03], [5.04, 4.18, 30.12], [5.05, 6.12, 30.04], [2.12, 1.98, 29.85], [2.13, 8.27, 29.72], [5.05, 8.01, 29.89], [5.05, 2.91, 28.66], [2.11, 5.04, 28.43], [3.65, 8.2, 28.68], [0.72, 8.22, 28.46], [0.52, 6.21, 28.59], [0.82, 1.78, 28.56], [3.65, 6.27, 28.59], [3.48, 1.75, 28.55], [4.92, 8.09, 27.39], [4.98, 5.96, 27.42], [4.71, 4.16, 27.24]], "relaxed_positions_A": [[3.69, 4.01, 6.79], [3.69, 0.13, 6.79], [2.97, 6.22, 7.43], [0.62, 2.07, 7.33], [5.63, 0.1, 7.68], [5.63, 4.05, 7.68], [5.24, 6.22, 7.84], [2.86, 2.08, 7.79], [1.67, 4.7, 8.82], [1.67, 7.74, 8.82], [4.71, 3.67, 9.51], [4.71, 0.48, 9.51], [0.13, 6.22, 10.28], [2.21, 2.07, 10.29], [2.87, 0.0, 10.59], [2.87, 4.14, 10.59], [3.55, 6.22, 10.84], [5.71, 2.07, 10.95], [1.13, 4.66, 11.8], [1.13, 7.78, 11.8], [4.02, 3.64, 12.43], [4.02, 0.51, 12.43], [2.81, 6.22, 13.31], [0.67, 2.07, 13.32], [0.0, 0.0, 13.6], [0.0, 4.15, 13.6], [5.1, 6.22, 13.88], [2.97, 2.07, 13.89], [1.76, 4.66, 14.78], [1.76, 7.78, 14.78], [4.65, 3.64, 15.4], [4.65, 0.51, 15.4], [0.08, 6.22, 16.29], [2.22, 2.07, 16.3], [2.89, 0.0, 16.58], [2.89, 4.15, 16.58], [3.56, 6.22, 16.86], [5.7, 2.07, 16.87], [1.13, 4.66, 17.75], [1.13, 7.78, 17.75], [4.02, 3.64, 18.38], [4.02, 0.51, 18.38], [2.81, 6.22, 19.27], [0.67, 2.07, 19.27], [0.0, 0.0, 19.56], [0.0, 4.15, 19.56], [5.1, 6.22, 19.84], [2.97, 2.07, 19.85], [1.76, 4.66, 20.73], [1.76, 7.78, 20.73], [4.64, 3.64, 21.34], [4.65, 0.48, 21.38], [0.07, 6.22, 22.22], [2.2, 2.07, 22.21], [2.89, 0.03, 22.58], [2.9, 4.12, 22.56], [3.55, 6.22, 22.86], [5.67, 2.08, 22.79], [1.14, 4.7, 23.66], [1.16, 7.72, 23.74], [4.05, 3.51, 24.3], [3.97, 0.5, 24.44], [2.7, 6.27, 25.18], [0.71, 2.05, 25.17], [0.01, 0.03, 25.46], [0.03, 4.07, 25.4], [5.15, 6.19, 25.64], [2.84, 2.16, 26.15], [1.89, 4.48, 26.51], [1.83, 8.07, 26.86], [5.1, 4.51, 46.97], [5.05, 6.14, 46.53], [5.04, 7.97, 46.6], [5.05, 3.03, 45.68], [2.14, 5.16, 45.35], [3.74, 8.29, 45.27], [0.57, 8.29, 45.26], [0.62, 6.33, 45.32], [0.75, 1.77, 45.34], [3.68, 6.32, 45.35], [3.55, 1.78, 45.35], [5.03, 8.01, 43.99], [2.15, 8.27, 44.29], [2.15, 2.01, 44.17], [5.04, 6.08, 43.9], [5.04, 4.18, 43.91], [2.15, 3.91, 43.92], [2.15, 7.15, 42.63], [5.04, 1.03, 42.56], [0.7, 4.0, 42.62], [3.6, 4.0, 42.62], [3.42, 2.1, 42.6], [3.73, 5.96, 42.58], [0.88, 2.1, 42.6], [0.57, 5.96, 42.58], [2.15, 3.9, 41.35], [5.04, 4.16, 41.34], [5.04, 6.11, 41.21], [2.15, 1.96, 41.21], [2.15, 0.02, 41.07], [5.04, 8.05, 41.07], [5.04, 2.98, 39.8], [2.15, 5.09, 39.8], [3.59, 8.18, 39.8], [0.7, 8.18, 39.8], [0.55, 6.24, 39.8], [0.86, 1.82, 39.8], [3.74, 6.24, 39.8], [3.44, 1.82, 39.8], [5.04, 8.05, 38.53], [2.15, 0.01, 38.53], [2.15, 1.96, 38.39], [5.04, 6.11, 38.39], [5.04, 4.16, 38.25], [2.15, 3.9, 38.25], [2.15, 7.12, 36.98], [5.04, 0.94, 36.98], [0.7, 4.03, 36.98], [3.59, 4.03, 36.98], [3.44, 2.09, 36.98], [3.75, 5.97, 36.98], [0.85, 2.09, 36.98], [0.56, 5.97, 36.98], [2.15, 3.9, 35.71], [5.04, 4.16, 35.71], [5.04, 6.11, 35.58], [2.15, 1.96, 35.57], [2.15, 0.02, 35.44], [5.04, 8.05, 35.44], [5.04, 2.98, 34.17], [2.15, 5.09, 34.17], [3.59, 8.18, 34.17], [0.7, 8.18, 34.17], [0.55, 6.24, 34.17], [0.86, 1.82, 34.17], [3.74, 6.24, 34.17], [3.44, 1.82, 34.17], [5.04, 8.05, 32.9], [2.15, 0.01, 32.9], [2.15, 1.96, 32.76], [5.04, 6.11, 32.76], [5.04, 4.16, 32.62], [2.15, 3.9, 32.62], [2.14, 7.14, 31.33], [5.04, 0.97, 31.37], [0.71, 4.03, 31.36], [3.59, 4.03, 31.35], [3.43, 2.1, 31.32], [3.73, 5.98, 31.37], [0.86, 2.1, 31.35], [0.57, 5.97, 31.38], [2.14, 3.92, 30.03], [5.04, 4.19, 30.12], [5.05, 6.13, 30.04], [2.12, 1.98, 29.84], [2.14, 8.27, 29.71], [5.04, 8.01, 29.88], [5.05, 2.92, 28.65], [2.11, 5.04, 28.41], [3.64, 8.21, 28.65], [0.71, 8.24, 28.45], [0.52, 6.22, 28.58], [0.81, 1.79, 28.57], [3.65, 6.28, 28.56], [3.47, 1.77, 28.54], [4.91, 8.13, 27.36], [4.99, 5.93, 27.41], [4.72, 4.15, 27.21]], "largest_force_eV_per_A": 0.036}, "notes_on_the_results": {"warnings": ["MgAl₂O₄'s bare levels, and so the dipole, are those of its partly filled plane, and may be far from a real surface's. So may the line-up, where the crystals hardly bond."]}, "run_times": ["structure search with the learned potential PET-MAD and D3 (168 atoms): 556 s on 16 vCPUs (AMD EPYC).", "r²SCAN+rVV10 potentials and edges of a bulk crystal in our DFT code (20 atoms): 13 s on 16 vCPUs (AMD EPYC).", "HSE06 band edges of a bulk crystal in our DFT code (20 atoms): 108 s on 60 vCPUs (AMD EPYC).", "r²SCAN+rVV10 potentials and edges of a bulk crystal in our DFT code (14 atoms): 4 s on 16 vCPUs (AMD EPYC).", "HSE06 band edges of a bulk crystal in our DFT code (14 atoms): 11 s on 16 vCPUs (Intel Xeon).", "r²SCAN+rVV10 relaxation of a slab in our DFT code, 2 runs (70 to 168 atoms): 316 to 1,144 s each on 16 vCPUs (Intel Xeon).", "r²SCAN+rVV10 single point of a slab in our DFT code, 2 runs (70 to 168 atoms): 257 to 1,157 s each on 16 vCPUs (Intel Xeon).", "r²SCAN+rVV10 relaxation of a slab in our DFT code (98 atoms): 108 s on 16 vCPUs (Intel Xeon).", "r²SCAN+rVV10 single point of a slab in our DFT code (98 atoms): 97 s on 16 vCPUs (Intel Xeon)."]}